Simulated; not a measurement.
{"series": "Thermal ALD on HfN(100) from Hf(N(CH3)2)3Cp", "what_changes": "the co-reactant", "about": "These values are gathered from the members' own records, and the series may have further members that aren't given here. A pair of members is compared in the methods that have both. The methods disagree on it if two put it in opposite orders, each by more than any stated margin, and it's otherwise too close to tell if one is within that margin. Signs are counted likewise. A percentage is null where the mean size is within the margin. Agreement between methods doesn't show that they're right.", "quantities": [{"quantity": "the width of the film's window of self-limited growth up to 400 °C, in K (25 for each temperature in it)", "methods_and_checks": ["Our own mean-field simulations of thermal ALD on one face of the film, every 25 °C from 50 to 650 °C, with rate constants from plane-wave DFT: rev-vdW-DF2's structures and vibrations, and each functional's single points. Doses are 10 Pa of the precursor for 2 s and 100 Pa of each co-reactant for 10 s. optB88-vdW is close kin to rev-vdW-DF2, and RPBE has no dispersion, which can give a molecule a false barrier to landing. The model has only the film's own surface and buries free carbon only where a quantity says so, so it can miss the decomposition that ends a real window. It assumes that by-products never return, so that an uphill cycle can run, that a dose of Si or B limits itself, and that just one layer of a compound film can react in a cycle, and mixes freely. It also assumes that H and a co-reactant's own species don't crowd the precursor's, though in DFT's layers they do. Many windows rest on that, so a note gives rev-vdW-DF2's value with shared crowding where it differs. Each cycle has its own list of steps, whose choice can change a carbon-bearing precursor's growth hundreds of times, and decide whether there is any. A full layer can jam, since a step's products need their whole size in it, which can give a false lack of growth. Growth can be very sensitive to those sizes: making one residue 7% smaller cut one cycle's a hundredfold, and giving fragments that differ only in H their own sizes, in place of one, moved some onsets by over 200 K, in several functionals alike. Growth counts as the film's where it's near its composition, the precursor doesn't go on depositing with its residues, and no one foreign solid stays favoured, with over one atom a nm² of its foreign elements on the face, through all the doses (in unlimited growth, the precursor's) of the last cycle, or of most of the last ones where they swing. One usually is after some dose, so a real film may be impure. Growth doesn't count as self-limited where a longer dose of the precursor, or of a co-reactant with Al or Zn, was found to raise the deposit steeply, to several layers. All four functionals put every checked deposition from a halide, a carbonyl or RuO4 too far uphill, by about half of its enthalpy's mean size, so a lack of growth, or etching, may be false even where they agree. This model missed our pass mark against published processes (70% of each outcome right, and temperatures within 50 K, better than guessing their median and 75% in order). So did an earlier version, whose cases guided its changes. It ran at its own doses, on flat faces, and is fitted to no case, but wasn't built blind to any. Growth counted, self-limited or not, at any temperature that the paper tried, unless one foreign solid stayed favoured. The figures are rev-vdW-DF2's. Its new cases are too few for a pass. Of 6 processes that grew the metal, it grew it in 3, but all of those are just old cases with one more dose. In 6 that grew an oxide or a nitride, it grew no metal, but nothing else either. For 7 precursors, its temperatures of decomposition were a mean 219 K from the published ones (42% of the absolute temperature; +162 K with its sign), or 120 K (23%; +40 K) if their carbon can become graphite, against 85 K for guessing their median. Many of the published ones are only upper bounds, and one is disputed. On the old cases, which are no test of the changes, it grew the metal in 19 of the 24 that did (RPBE in 4, and rev-vdW-DF2 in 2 if every adsorbate crowds every other), and wrongly in 3 of the 11 that didn't. It was off by 78 K (16%; +58 K) in 18 lowest reported temperatures of growth, against 47 K for guessing, and by 267 K (50%; +255 K) in 8 of decomposition, or 126 K (24%; +37 K) with graphite, against 86 K. Temperatures outside 50 to 650 °C count as those ends, and without graphite 9 of the 15 precursors didn't decompose below 650 °C. Most of the processes that grew the metal burn the ligands of Ru, Rh or Ir, and none confirms the model's growth from a chloride, or of a silicide or an aluminide. The model also missed our pass mark on published processes for Co, Cu, Ni, Pt, W and four nitrides, with no silicide or aluminide among them. They were listed beforehand, but the model was then changed after runs on closely related cycles, and a few weren't calculated. In rev-vdW-DF2 it grew the metal in 13 of 15 that did (7 if every adsorbate crowds every other, and 4 in RPBE), though two of those were only a Cu precursor's own decomposition. The count stayed at 13 until more of nitrogen's steps were added, which made it 14, but that came after these results had been seen, so the gain is no test. It grew the metal in just 2 of 12 more that had been set aside as poorer tests. It grew a conducting nitride in 2 of 10 that did, and only from 450 °C. Of 28 that gave an oxide, another nitride or nothing, it wrongly grew the conductor in 11 (4 with that crowding), and nothing in 14. With O₂ or O₃ as the only co-reactant, all 12 processes of Co, Cu, Ni and W really gave oxides, but it gave the metal in 7. It was off by a mean 122 K (23% of the absolute temperature; +89 K with its sign) in 11 lowest reported temperatures of growth, most of all on the nitrides, against 79 K for guessing their median. In 11 temperatures of decomposition, many only bounds and none on Cu or Ni, it was off by 264 K (51%; +264 K), or 135 K (26%; +84 K) with graphite, against 66 K. Those figures count as 650 °C the 2 that didn't grow below that, and the 7 that didn't decompose (1 with graphite)."], "members": [{"member": "(CH3)2NNH2", "note": "On a nitride the model has only some of the states through which a real cycle may run, and the metal has to lose its halogens and organic ligands before it joins the film. That can decide the outcome, so a lack of growth may be false. In rev-vdW-DF2 a deposit of another composition grows at 275 to 650 °C, which doesn't count as the film. At 275 °C the solids gain 1.3 N for each Hf. What the precursor deposits by itself may be the film, or a solid that would soon cover the face, though it grows at this face's rates. The precursor's carbon has no sink in the model's main runs, so any that stays shuts the face, and limits the growth by assumption. A lack of deposition by the precursor alone, or a window's upper end, is therefore no sign that it's stable. In the other limit, if its carbon can also become graphite with no barrier, which may be too easy, the precursor alone first goes on depositing at 500 °C in rev-vdW-DF2. Only bare C atoms and chains become graphite, so any other fragments can jam the face, and delay that by over 100 K. Near or below the simulated amounts of NH2*, DFT's layers rebuild the face or react, so their saturation is unsure, and a real face may go on reacting.", "rev-vdW-DF2": 0.0, "r²SCAN+rVV10": 0.0, "optB88-vdW": 0.0, "RPBE": 0.0}, {"member": "(CH3)3CNH2", "note": "On a nitride the model has only some of the states through which a real cycle may run, and the metal has to lose its halogens and organic ligands before it joins the film. That can decide the outcome, so a lack of growth may be false. In rev-vdW-DF2 a deposit of another composition grows at 625 to 650 °C, which doesn't count as the film. At 625 °C the solids gain 0.23 N for each Hf. What the precursor deposits by itself may be the film, or a solid that would soon cover the face, though it grows at this face's rates. The precursor's carbon has no sink in the model's main runs, so any that stays shuts the face, and limits the growth by assumption. A lack of deposition by the precursor alone, or a window's upper end, is therefore no sign that it's stable. In the other limit, if its carbon can also become graphite with no barrier, which may be too easy, the precursor alone first goes on depositing at 500 °C in rev-vdW-DF2. Only bare C atoms and chains become graphite, so any other fragments can jam the face, and delay that by over 100 K.", "rev-vdW-DF2": 0.0, "r²SCAN+rVV10": 0.0, "optB88-vdW": 0.0, "RPBE": 0.0}, {"member": "H2 and then NH3", "note": "On a nitride the model has only some of the states through which a real cycle may run, and the metal has to lose its halogens and organic ligands before it joins the film. That can decide the outcome, so a lack of growth may be false. In rev-vdW-DF2 a deposit of another composition grows at 450 to 650 °C, which doesn't count as the film. At 450 °C the solids gain 1.3 N for each Hf. What the precursor deposits by itself may be the film, or a solid that would soon cover the face, though it grows at this face's rates. The precursor's carbon has no sink in the model's main runs, so any that stays shuts the face, and limits the growth by assumption. A lack of deposition by the precursor alone, or a window's upper end, is therefore no sign that it's stable. In the other limit, if its carbon can also become graphite with no barrier, which may be too easy, the precursor alone first goes on depositing at 500 °C in rev-vdW-DF2. Only bare C atoms and chains become graphite, so any other fragments can jam the face, and delay that by over 100 K. Near or below the simulated amounts of NH2*, DFT's layers rebuild the face or react, so their saturation is unsure, and a real face may go on reacting.", "rev-vdW-DF2": 0.0, "r²SCAN+rVV10": 0.0, "optB88-vdW": 0.0, "RPBE": 0.0}, {"member": "N2H4", "note": "On a nitride the model has only some of the states through which a real cycle may run, and the metal has to lose its halogens and organic ligands before it joins the film. That can decide the outcome, so a lack of growth may be false. In rev-vdW-DF2 a deposit of another composition grows at 375 to 650 °C, which doesn't count as the film. At 375 °C the solids gain 1.3 N for each Hf. What the precursor deposits by itself may be the film, or a solid that would soon cover the face, though it grows at this face's rates. The precursor's carbon has no sink in the model's main runs, so any that stays shuts the face, and limits the growth by assumption. A lack of deposition by the precursor alone, or a window's upper end, is therefore no sign that it's stable. In the other limit, if its carbon can also become graphite with no barrier, which may be too easy, the precursor alone first goes on depositing at 500 °C in rev-vdW-DF2. Only bare C atoms and chains become graphite, so any other fragments can jam the face, and delay that by over 100 K. Near or below the simulated amounts of NH2*, DFT's layers rebuild the face or react, so their saturation is unsure, and a real face may go on reacting.", "rev-vdW-DF2": 0.0, "r²SCAN+rVV10": 0.0, "optB88-vdW": 0.0, "RPBE": 0.0}, {"member": "NH3", "note": "On a nitride the model has only some of the states through which a real cycle may run, and the metal has to lose its halogens and organic ligands before it joins the film. That can decide the outcome, so a lack of growth may be false. In rev-vdW-DF2 a deposit of another composition grows at 475 to 650 °C, which doesn't count as the film. At 475 °C the solids gain 1.3 N for each Hf. What the precursor deposits by itself may be the film, or a solid that would soon cover the face, though it grows at this face's rates. The precursor's carbon has no sink in the model's main runs, so any that stays shuts the face, and limits the growth by assumption. A lack of deposition by the precursor alone, or a window's upper end, is therefore no sign that it's stable. In the other limit, if its carbon can also become graphite with no barrier, which may be too easy, the precursor alone first goes on depositing at 500 °C in rev-vdW-DF2. Only bare C atoms and chains become graphite, so any other fragments can jam the face, and delay that by over 100 K. Near or below the simulated amounts of NH2*, DFT's layers rebuild the face or react, so their saturation is unsure, and a real face may go on reacting.", "rev-vdW-DF2": 0.0, "r²SCAN+rVV10": 0.0, "optB88-vdW": 0.0, "RPBE": 0.0}, {"member": "NH3 and then H2", "note": "On a nitride the model has only some of the states through which a real cycle may run, and the metal has to lose its halogens and organic ligands before it joins the film. That can decide the outcome, so a lack of growth may be false. In rev-vdW-DF2 a deposit of another composition grows at 450 to 500 °C, which doesn't count as the film. At 450 °C the solids gain 1.3 N for each Hf. What the precursor deposits by itself may be the film, or a solid that would soon cover the face, though it grows at this face's rates. The precursor's carbon has no sink in the model's main runs, so any that stays shuts the face, and limits the growth by assumption. A lack of deposition by the precursor alone, or a window's upper end, is therefore no sign that it's stable. In the other limit, if its carbon can also become graphite with no barrier, which may be too easy, the precursor alone first goes on depositing at 500 °C in rev-vdW-DF2. Only bare C atoms and chains become graphite, so any other fragments can jam the face, and delay that by over 100 K. Near or below the simulated amounts of NH2*, DFT's layers rebuild the face or react, so their saturation is unsure, and a real face may go on reacting.", "rev-vdW-DF2": 0.0, "r²SCAN+rVV10": 0.0, "optB88-vdW": 0.0, "RPBE": 0.0}], "agreement": {"margin": 25.0, "all methods but RPBE": {"on_each_member's_sign": {"agree": 0, "disagree": 0, "too_close_to_tell": 6}, "on_each_pair's_order": {"agree": 0, "disagree": 0, "too_close_to_tell": 15}}, "all methods": {"on_each_member's_sign": {"agree": 0, "disagree": 0, "too_close_to_tell": 6}, "on_each_pair's_order": {"agree": 0, "disagree": 0, "too_close_to_tell": 15}}, "r²SCAN+rVV10 against rev-vdW-DF2": {"on_each_member's_sign": {"agree": 0, "disagree": 0, "too_close_to_tell": 6}, "on_each_pair's_order": {"agree": 0, "disagree": 0, "too_close_to_tell": 15}, "mean_difference": 0.0, "mean_absolute_difference_as_percent_of_the_mean_size": null, "mean_absolute_difference_in_changes_between_members_as_percent_of_their_mean_size": null}, "optB88-vdW against rev-vdW-DF2": {"on_each_member's_sign": {"agree": 0, "disagree": 0, "too_close_to_tell": 6}, "on_each_pair's_order": {"agree": 0, "disagree": 0, "too_close_to_tell": 15}, "mean_difference": 0.0, "mean_absolute_difference_as_percent_of_the_mean_size": null, "mean_absolute_difference_in_changes_between_members_as_percent_of_their_mean_size": null}, "RPBE against rev-vdW-DF2": {"on_each_member's_sign": {"agree": 0, "disagree": 0, "too_close_to_tell": 6}, "on_each_pair's_order": {"agree": 0, "disagree": 0, "too_close_to_tell": 15}, "mean_difference": 0.0, "mean_absolute_difference_as_percent_of_the_mean_size": null, "mean_absolute_difference_in_changes_between_members_as_percent_of_their_mean_size": null}}}]}